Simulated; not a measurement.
{"formula": "Li6WP4", "space_group": "P6_3mc", "property": "orbital make-up of the electronic states", "method": {"name": "r²SCAN, with Löwdin's projections of the states", "program": "our DFT code", "known_error": "In our tests on 61 crystals, our DFT code and VASP agreed within 0.05 eV on a centre and 1 point on a share nine times in ten, but another choice of orbitals often changes a share by 10 to 60% of itself, and typically moves a centre by 0.1 eV, or by 0.3 for an early metal's d and 0.7 for a metal's p."}, "notes": ["Our DFT code projects the states on free atoms' orbitals, made orthogonal by Löwdin's method, and our own script averages over energy, so counts and shares are approximate.", "A shell's centre is the mean energy of the middle 80% of its filled states, over all its element's atoms, and its marks are the means around their 10% and 90% points. Its count includes its share of the bonds, so a formally empty shell has one too.", "Energies are from the valence-band top, and states are counted down to −17 eV. A shell may have gaps between its marks, so its centre is a mean and needn't be a level. Weight in a distant band can pull a mark far out, and the centre too.", "The shares of the highest filled and the lowest empty state are means over any states that are degenerate with them. Those within 0.3 eV can differ, since a flatter band nearby can outweigh that state.", "The rest of the states lies in shells that aren't named, such as most elements' outer s, or in no orbital, as between the atoms. Most metals' empty p shells aren't projected on, so their neighbours' counts and shares take in part of that weight.", "These states are calculated without spin–orbit coupling, which would split W 5d.", "The remaining notes are on the crystal's structure and ground state.", "The gap in r²SCAN is typically 20 to 30% too narrow, by our tests."], "values": {"filled_shells": {"W 5d": {"electrons_per_atom": 5.0, "centre_eV": -2.92, "lower_mark_eV": null, "upper_mark_eV": -1.9}, "P 3p": {"electrons_per_atom": 4.3, "centre_eV": -2.02, "lower_mark_eV": -3.5, "upper_mark_eV": -0.4}}, "shares_within_0.3_eV_of_the_valence_band_top_percent": {"P 3p": 94, "W 5d": 1, "the rest": 4}, "shares_within_0.3_eV_of_the_conduction_band_bottom_percent": {"W 5d": 47, "P 3p": 32, "the rest": 21}, "shares_of_the_highest_filled_state_percent": {"P 3p": 98, "the rest": 2}, "shares_of_the_lowest_empty_state_percent": {"P 3p": 35, "W 5d": 31, "the rest": 34}}, "structure": {"cell": {"a": 8.299, "c": 6.503}, "sites": [["Li", "6c", 0.1555, 0.8445, 0], ["Li", "6c", 0.4643, 0.5357, 0.3445], ["W", "2b", "1/3", "2/3", 0.7194], ["P", "2b", "1/3", "2/3", 0.0719], ["P", "6c", 0.1827, 0.8173, 0.6093]], "relaxed_in": "r²SCAN", "starting_structure": "a guess, made by putting other elements into another crystal's structure, and relaxing or resizing it with learned potentials"}, "ground_state": {"method": "r²SCAN", "program": "our DFT code", "energy_above_hull_meV_per_atom": 9, "magnetic_order": "none"}, "notes_on_the_results": {"notes": ["Part of W 5d lies far down, among the s bands, which pull its lower mark down to −6.5 eV, so that isn't given as a value."]}, "run_times": {"this_property": ["Our DFT code, r²SCAN single point with density of states (22 atoms, 4×4×4 k-mesh, 576-point k-mesh for the density of states): 12 s on 16 vCPUs (AMD EPYC)."]}}